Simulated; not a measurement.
{"formula": "NbIrSe4", "space_group": "Pmn2_1", "property": "effective masses", "method": {"name": "r²SCAN+rVV10 without spin–orbit coupling or phonons, as the bare bands' conductivity masses, averaged over each edge's carriers at 300 K", "program": "The DFT code and BoltzTraP2 26.3.1"}, "notes": ["The layers lie in the ab plane.", "A carrier's mass is the harmonic mean over directions.", "The distance to the next band is the least at one k-point, among the states within 0.1 eV of the edge.", "Spin–orbit coupling on its heavy atoms can change the masses markedly.", "Coordinates of k are in the reciprocal axes of the conventional cell.", "The remaining notes are on the crystal's structure and ground state.", "The ground state's band edges weren't searched for again with spin–orbit coupling, so its gap with that may be too wide. The ground state's two gaps alone don't show whether spin–orbit coupling has inverted the bands."], "caution": "Some of these results are doubtful; see the notes after them.", "values": {"electron_mass_mₑ": 1.0, "electron_masses_by_direction_mₑ": {"along a": 0.37, "along b": 4.1, "along c": 15}, "electron_mass_within_layers_mₑ": 0.68, "electron_density_of_states_mass_mₑ": 2.8, "effective_density_of_conduction_states_at_300_K_per_cm3": 1.2e+20, "conduction_bottom_at": "Γ", "distance_to_the_next_conduction_band_eV": 0.0, "hole_mass_mₑ": 1.6, "hole_masses_by_direction_mₑ": {"along a": 1.0, "along c": 1.2, "along b": 7.9}, "hole_mass_within_layers_mₑ": 1.8, "hole_density_of_states_mass_mₑ": 2.3, "effective_density_of_valence_states_at_300_K_per_cm3": 9e+19, "valence_top_at": "near k = (0.06, 0.5, 0)", "distance_to_the_next_valence_band_eV": 0.0}, "structure": {"cell": {"a": 3.604, "b": 11.713, "c": 12.421}, "sites": [["Ir", "2a", 0, 0.0339, 0], ["Ir", "2a", 0, 0.2488, 0.4941], ["Nb", "2a", 0, 0.551, 1.003], ["Nb", "2a", 0, 0.7647, 0.4936], ["Se", "2a", 0, 0.0619, 0.3939], ["Se", "2a", 0, 0.1824, 0.8548], ["Se", "2a", 0, 0.3468, 0.1094], ["Se", "2a", 0, 0.3952, 0.6417], ["Se", "2a", 0, 0.5607, 0.3888], ["Se", "2a", 0, 0.6966, 0.8603], ["Se", "2a", 0, 0.8472, 0.0996], ["Se", "2a", 0, 0.9131, 0.634]], "relaxed_in": "r²SCAN+rVV10", "starting_structure": "a guess, made by putting other elements into another crystal's structure, and relaxing or resizing it with learned potentials"}, "ground_state": {"method": "r²SCAN+rVV10", "program": "dft", "energy_above_hull_meV_per_atom": 0, "magnetic_order": "none"}, "notes_on_the_results": {"notes": ["The gap of these bands, 0.17 eV, is well under HSE06's with spin–orbit coupling, 0.44, so their edges may be other states than the real ones, or have other shapes.", "The remaining notes are on the crystal's structure and ground state.", "In r²SCAN+rVV10, a gap as narrow as this crystal's is often half the real one, or less."], "on_the_method": {"known_error": "These bands' gap is far from HSE06's, which our tests don't cover, and a light band's mass can then be off by a factor of two or more."}}, "run_times": {"this_property": ["r²SCAN+rVV10 single point with band energies, 7 runs (24 atoms, 60 k-points): from 17 s (bands at 2 k-points) to 4.3 min (bands at 320 k-points) on 16 vCPUs (AMD EPYC), summing to 15 min.", "BoltzTraP2, band interpolation and Boltzmann transport (24 atoms, 9 bands, 590 irreducible k-points): 10 s on 4 vCPUs (Intel Xeon).", "Together these used 4.1 vCPU-hours."]}}